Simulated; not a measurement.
{"material": "P-4m2 AlInAs₂(001) [zincblende (100)] on C2/c CaGa₄O₇(100)", "family": "junctions of semiconductors and insulators", "design": {"substrate": "CaGa4O7", "film": "AlInAs2", "fit": 1}, "method": "One abrupt interface between two stoichiometric slabs in vacuum, at 0 K, with the film strained to the substrate. Indices are on the axes of each space group's standard setting. Each crystal was relaxed beforehand in r²SCAN+rVV10 in VASP. The learned potential PET-MAD ranked its faces and endings, and with D3 chose the arrangement, and but for magnetic metals and some other magnets set the film's thinning and inner displacements and each slab's far face, which DFT holds as they are. r²SCAN+rVV10 in our DFT code (PAW, 480 eV, dipole correction) relaxed up to 6 Å on each side of the interface, and the same atoms of each slab alone, for up to three pairs of endings. The values are those of the pair with the highest work of separation less the cost of its two cuts, which is the potential's less what the bare slabs gain in DFT. A further search with PET-MAD and D3 then tried AlInAs₂(001) with endings that keep alternate atoms of a plane, as on a chessboard. Its best pair of endings was relaxed in the same way, with its next if that was within 0.5 J/m², unless the potential put them over 1.5 J/m² behind the first search's best. They're ranked against single points of the first search's leading pair on that build, whose relaxed bare substrate they use where they share it. In that ranking the cuts' costs are from the bare slabs' DFT energies, with the potential's allowance for one face of a slab having relaxed more than the other. Any lead of under 0.4 J/m² then counts as a tie. Band edges are those of the unstrained bulk crystals in HSE06, plus any spin–orbit shift, lined up by the atoms' potentials in each slab's middle, and followed to the interface along any field there. The spin–orbit shifts of CaGa₄O₇ and AlInAs₂ are from r²SCAN in VASP.", "check_against_measurements": {"summary": "The valence offsets were compared with published measurements on 103 pairs, whatever face was measured, and the conduction offsets on 40, many of them derived from measured gaps. They were 0.91 and 0.93 eV off (root mean square). Half of the valence offsets were within 0.38 eV, but 19 missed by over 1 eV, and the worst by 3.9 eV. Sorted afterwards, those with a face that is said to be made neutral by a partly filled plane, or with a warning of a field, did no better than predicting no change, and those with a gap of over 6 eV were about 1.2 eV off. The work and the dipole are unchecked. About a fifth of the library was added after this comparison: most of its magnets, ordered alloys and semimetals, every crystal of over 24 atoms, and those with Pr, Nd or a noble gas.", "properties": {"valence offset": {"bar": "missed, with a mean error in a change of 0.92 eV, against a bar of 0.35 and 1.76 for predicting no change", "least_change_taken_as_resolved": "0.95 eV"}, "conduction offset": {"bar": "missed, with a mean error in a change of 0.70 eV, against a bar of 0.35 and 1.42 for predicting no change", "least_change_taken_as_resolved": "0.95 eV"}}}, "warnings": ["Under this face, AlInAs₂'s ordered cell has planes with unlike shares of In and Al, where a random alloy's are alike. So its bare levels and the values belong to this ordering and ending, and needn't be the alloy's.", "AlInAs₂ is a small ordered cell, which stands for a crystal whose mixed atoms are usually disordered. Its gap and band edges may differ from a random one's by a few tenths of an eV.", "Nothing tests how far the two crystals would react in time, or whether this interface could be grown. Other faces, endings or oxygen contents can give very different values."], "caution": "Some of these results are doubtful; see the notes after them.", "substrate": {"formula": "CaGa4O7", "space_group": "C2/c", "lattice_lengths_A": [13.099, 9.117, 5.619], "face": "(100)", "cells_in_the_ending": 1, "outer_planes_before_relaxing": "O₂, Ga₂ at 0.4 Å, Ga₂O₄ at 1.0 Å, Ca₂O₂ at 2.4 Å", "on_the_relaxed_bare_face": "each element's outermost atom lies at a depth of 0.0 Å for O, 0.7 Å for Ga and 2.3 Å for Ca", "hse06_gap_eV": 4.48, "r2scan_rvv10_gap_without_spin_orbit_coupling_eV": 3.28, "spin_orbit_coupling_included": true, "bare_ionisation_energy_eV": 8.24, "bare_electron_affinity_eV": 3.76}, "film": {"formula": "AlInAs2", "space_group": "P-4m2", "lattice_lengths_A": [4.14, 4.14, 5.898], "face": "(001)", "cells_in_the_ending": 2, "outer_planes_before_relaxing": "Al, As₂ at 1.3 Å, In₂ at 2.9 Å", "on_the_relaxed_bare_face": "each element's outermost atom lies at a depth of 0.0 Å for As, 0.0 Å for Al and 1.7 Å for In", "note": "The lattice lengths are the unstrained crystal's, and the bare levels the strained film's.", "hse06_gap_eV": 1.4, "r2scan_rvv10_gap_without_spin_orbit_coupling_eV": 1.22, "spin_orbit_coupling_included": true, "bare_ionisation_energy_eV": 5.16, "bare_electron_affinity_eV": 3.76}, "fit": "6 cells of AlInAs₂(001) on 2 of CaGa₄O₇(100), with [1-10] along [001], in 102.5 Å² and 240 atoms; the film is strained by +3.8% and −4.0% in the plane and +0.3% along its normal", "values": {"valence_offset_eV": 2.42, "conduction_offset_eV": -0.67, "work_of_separation_J_per_m2": 1.57, "shortest_distance_across_A": 1.8, "interface_dipole_eV": -0.67, "alignment": "straddling (type I), with the lower conduction edge in AlInAs₂ and the higher valence edge in AlInAs₂"}, "standard_errors": {"work_of_separation_J_per_m2": 0.25, "valence_offset_eV": 0.52, "conduction_offset_eV": 0.52, "interface_dipole_eV": 0.99, "shortest_distance_across_A": 0.18}, "definitions": {"valence_offset_eV": "The film's valence edge less the substrate's.", "conduction_offset_eV": "The film's conduction edge less the substrate's.", "work_of_separation_J_per_m2": "The energy to part the interface into two relaxed slabs, with the film still strained.", "shortest_distance_across_A": "The shortest distance between an atom of the substrate and one of the film.", "interface_dipole_eV": "How far joining raises the film's levels against the substrate's, from where a common vacuum level puts them.", "standard_errors": "Rough allowances for tied endings, a field in a slab, charge in r²SCAN's bands or a semimetal's gap on the k-mesh. They aren't statistical, and leave out the method's own error."}, "search": ["the learned potential PET-MAD, with D3's dispersion, relaxed 32 placings of 3 pairs of endings in its first search and 96 more in its further one, and has a work of separation of 1.59 J/m² for the reported placing", "CaGa₄O₇ ends, before relaxing and in one cell of its face, in O₂, Ga₂ at 0.4 Å, Ga₂O₄ at 1.0 Å, Ca₂O₂ at 2.4 Å", "AlInAs₂(001) is made neutral by a partly filled outer plane, and ends, before relaxing and in 2 cells of its face, in Al, As₂ at 1.3 Å, In₂ at 2.9 Å", "AlInAs₂'s indices are on its ordered cell's axes, and its (001) is the (100) face of its parent zincblende"], "other_endings": ["in the same DFT with CaGa₄O₇ ending in CaO, Ga₂O₄ at 1.5 Å, Ga₂ at 2.0 Å, O₂ at 2.4 Å (the cut goes through a plane of Ca₂O₂, and leaves it partly filled, with CaO), which ranks 0.24 J/m² behind: valence offset +3.46 eV, conduction offset +0.37 eV, dipole +1.32 eV and work of separation 1.17 J/m², with a bare ionisation energy of 7.30 eV for CaGa₄O₇ and Al–O nearest across (its joined cell's furthest atom, of O, moved 2.31 Å; less sure, for a rearranged joined cell and a rearranged bare slab)", "in the same functional, on the earlier build, with AlInAs₂ ending in In, As₂ at 1.6 Å, Al₂ at 2.9 Å, which ranks 0.37 J/m² behind: valence offset +2.30 eV, conduction offset −0.79 eV, dipole −1.07 eV and work of separation 1.07 J/m², with a bare ionisation energy of 4.91 eV for AlInAs₂ and In–O nearest across (its joined cell's furthest atom, of In, moved 1.79 Å; less sure, for a field in a slab and a rearranged joined cell)", "in the same functional, on the earlier build, with CaGa₄O₇ ending in CaO, Ga₂O₄ at 1.5 Å, Ga₂ at 2.0 Å, O₂ at 2.4 Å (the cut goes through a plane of Ca₂O₂, and leaves it partly filled, with CaO) and AlInAs₂ ending in In, As₂ at 1.6 Å, Al₂ at 2.9 Å, which ranks 0.57 J/m² behind: valence offset +3.13 eV, conduction offset +0.04 eV, dipole +0.71 eV and work of separation 0.72 J/m², with a bare ionisation energy of 7.33 eV for CaGa₄O₇, a bare ionisation energy of 4.91 eV for AlInAs₂ and In–O nearest across (its joined cell's furthest atom, of O, moved 1.76 Å; less sure, for a rearranged joined cell)", "in the same functional, on the earlier build, with CaGa₄O₇ ending in Ca₂O₂, Ga₂O₄ at 1.5 Å, Ga₂ at 2.0 Å, O₂ at 2.4 Å and AlInAs₂ ending in In, As₂ at 1.6 Å, Al₂ at 2.9 Å, which ranks 0.70 J/m² behind: valence offset +3.09 eV, conduction offset +0.01 eV, dipole +1.78 eV and work of separation 0.78 J/m², with a bare ionisation energy of 6.23 eV for CaGa₄O₇, a bare ionisation energy of 4.91 eV for AlInAs₂ and In–O nearest across (its joined cell's furthest atom, of In, moved 1.46 Å; less sure, for a rearranged joined cell)", "in the potential alone with CaGa₄O₇ ending in Ca₂O₂, Ga₂O₄ at 1.5 Å, Ga₂ at 2.0 Å, O₂ at 2.4 Å, from a further search, which ranks 0.26 J/m² behind there; it didn't go on to DFT"], "bonding": "shortest distance across 1.80 Å (Al–O, the film's atom first); contacts within 1.17 times their covalent radii and 0.7 Å of both atoms' shortest: Al–O 3.9 per nm² at 1.80–1.83 Å, As–Ga 3.9 per nm² at 2.48–2.65 Å", "structure": {"cell_A": [[5.619, 0.0, 0.0], [0.0, 18.235, 0.0], [0.0, 0.0, 53.76]], "symbols": "O O Ga Ga Ga Ga O O O O Ca Ca O O O O O O Ga Ga Ga Ga O O O O Ga Ga Ga Ga O O O O Ca Ca O O O O O O Ga Ga Ga Ga O O O O Ga Ga Ga Ga O O O O Ca Ca O O O O O O Ga Ga Ga Ga O O O O Ga Ga Ga Ga O O O O Ca Ca O O O O O O Ga Ga Ga Ga O O O O Ga Ga Ga Ga O O O O Ca Ca O O O O O O Ga Ga Ga Ga O O O O Ga Ga Ga Ga O O O O Ca Ca O O O O O O Ga Ga Ga Ga O O Al As As In In As As Al Al As As In In As As Al Al As As In In As As Al Al As As In In As As Al Al As As In In As As Al Al As As In In As As Al Al As As In In As As Al Al As As In In As As Al Al As As In In As As Al Al As As In In As As Al Al As As In In As As Al Al As As In In As As Al", "substrate_atoms": 144, "positions_from_the_learned_potential_A": [[2.09, 5.29, 6.59], [4.9, 3.83, 6.59], [0.72, 8.23, 7.29], [3.53, 0.88, 7.29], [0.45, 5.01, 7.26], [3.26, 4.1, 7.26], [2.48, 8.51, 7.41], [5.29, 0.6, 7.41], [5.39, 6.77, 7.46], [2.58, 2.34, 7.47], [0.81, 2.08, 8.93], [3.62, 7.04, 8.93], [0.5, 4.29, 9.02], [3.31, 4.82, 9.02], [4.61, 2.23, 10.3], [1.8, 6.89, 10.3], [2.04, 0.62, 10.31], [4.85, 8.5, 10.31], [4.15, 3.98, 10.4], [1.34, 5.13, 10.4], [3.77, 0.75, 10.93], [0.96, 8.36, 10.93], [2.46, 3.98, 11.35], [5.26, 5.14, 11.35], [3.73, 0.58, 12.81], [0.93, 8.54, 12.81], [2.35, 3.78, 13.22], [5.16, 5.34, 13.22], [2.08, 0.57, 13.71], [4.89, 8.54, 13.71], [4.07, 3.96, 13.8], [1.26, 5.16, 13.8], [1.49, 2.28, 13.8], [4.3, 6.84, 13.8], [2.53, 6.43, 15.24], [5.34, 2.69, 15.24], [2.53, 8.78, 15.24], [5.34, 0.34, 15.24], [0.76, 6.84, 16.68], [3.57, 2.28, 16.68], [3.8, 5.16, 16.69], [0.99, 3.96, 16.69], [0.17, 8.54, 16.77], [2.98, 0.57, 16.77], [5.53, 5.34, 17.27], [2.72, 3.78, 17.27], [4.14, 8.54, 17.68], [1.33, 0.58, 17.68], [5.43, 5.23, 19.13], [2.51, 4.08, 19.1], [4.0, 8.34, 19.54], [1.32, 0.84, 19.54], [3.73, 5.19, 19.93], [0.91, 4.07, 20.1], [0.11, 8.51, 20.13], [2.98, 0.47, 20.26], [3.11, 6.87, 20.16], [0.48, 2.32, 20.16], [4.56, 1.64, 21.73], [1.33, 7.33, 21.64], [4.26, 4.16, 21.33], [1.37, 4.95, 21.71], [2.66, 2.2, 22.82], [5.02, 6.81, 22.94], [0.47, 0.48, 23.39], [2.42, 8.67, 23.22], [1.94, 3.82, 23.08], [4.79, 5.03, 22.82], [2.18, 0.83, 23.97], [4.14, 8.21, 23.77], [0.1, 3.52, 23.59], [3.37, 4.56, 24.09], [2.09, 14.41, 6.59], [4.9, 12.94, 6.59], [0.72, 17.35, 7.29], [3.53, 10.0, 7.29], [0.45, 14.13, 7.26], [3.26, 13.22, 7.26], [2.48, 17.63, 7.41], [5.29, 9.72, 7.41], [5.39, 15.89, 7.46], [2.58, 11.46, 7.47], [0.81, 11.19, 8.93], [3.62, 16.16, 8.93], [0.5, 13.41, 9.02], [3.31, 13.94, 9.02], [4.61, 11.34, 10.3], [1.8, 16.01, 10.3], [2.04, 9.74, 10.31], [4.85, 17.61, 10.31], [4.15, 13.1, 10.4], [1.34, 14.25, 10.4], [3.77, 9.87, 10.93], [0.96, 17.48, 10.93], [2.46, 13.1, 11.35], [5.26, 14.26, 11.35], [3.73, 9.7, 12.81], [0.93, 17.66, 12.81], [2.35, 12.89, 13.22], [5.16, 14.46, 13.22], [2.08, 9.69, 13.71], [4.89, 17.66, 13.71], [4.07, 13.08, 13.8], [1.26, 14.28, 13.8], [1.49, 11.39, 13.8], [4.3, 15.96, 13.8], [2.53, 15.55, 15.24], [5.34, 11.8, 15.24], [2.53, 17.89, 15.24], [5.34, 9.46, 15.24], [0.76, 15.96, 16.68], [3.57, 11.39, 16.68], [3.8, 14.28, 16.69], [0.99, 13.08, 16.69], [0.17, 17.66, 16.77], [2.98, 9.69, 16.77], [5.53, 14.46, 17.27], [2.72, 12.89, 17.27], [4.14, 17.66, 17.68], [1.33, 9.7, 17.68], [5.43, 14.21, 19.11], [2.52, 13.08, 19.13], [4.13, 17.44, 19.55], [1.19, 9.88, 19.54], [3.75, 14.22, 19.91], [0.9, 13.05, 20.11], [0.18, 17.79, 20.22], [2.9, 9.69, 20.17], [3.25, 15.93, 20.09], [0.33, 11.34, 20.2], [4.07, 10.96, 21.66], [1.82, 16.74, 21.68], [4.24, 13.24, 21.38], [1.3, 13.95, 21.69], [2.23, 11.5, 23.13], [5.5, 16.1, 22.56], [5.23, 9.62, 23.21], [3.29, 17.73, 23.32], [1.97, 13.3, 23.36], [5.1, 14.35, 22.53], [1.31, 10.06, 23.81], [5.01, 17.29, 23.85], [0.23, 13.6, 24.14], [3.39, 14.49, 23.66], [1.74, 18.15, 47.16], [3.34, 16.49, 47.17], [0.16, 13.75, 47.17], [4.56, 18.16, 45.46], [1.75, 15.12, 45.51], [3.15, 13.61, 43.86], [0.36, 16.63, 43.86], [1.75, 18.16, 42.52], [4.56, 15.12, 42.52], [3.16, 16.64, 41.17], [0.35, 13.6, 41.17], [4.56, 18.16, 39.56], [1.75, 15.12, 39.56], [3.16, 13.6, 37.95], [0.35, 16.64, 37.95], [1.75, 18.16, 36.6], [4.56, 15.12, 36.6], [3.16, 16.64, 35.25], [0.35, 13.6, 35.25], [4.56, 18.16, 33.64], [1.75, 15.12, 33.64], [3.16, 13.6, 32.04], [0.35, 16.64, 32.04], [1.75, 18.16, 30.69], [4.56, 15.12, 30.69], [3.1, 16.63, 29.3], [0.45, 13.69, 29.36], [4.47, 18.12, 27.62], [1.85, 15.09, 27.54], [2.81, 13.0, 26.31], [5.5, 16.3, 26.05], [4.44, 14.23, 25.1], [1.74, 12.07, 47.16], [3.34, 10.41, 47.17], [0.16, 7.67, 47.17], [4.56, 12.08, 45.46], [1.75, 9.04, 45.51], [3.15, 7.53, 43.86], [0.36, 10.55, 43.86], [1.75, 12.08, 42.52], [4.56, 9.04, 42.52], [3.16, 10.56, 41.17], [0.35, 7.52, 41.17], [4.56, 12.08, 39.56], [1.75, 9.04, 39.56], [3.16, 7.52, 37.95], [0.35, 10.56, 37.95], [1.75, 12.08, 36.6], [4.56, 9.04, 36.6], [3.16, 10.56, 35.25], [0.35, 7.52, 35.25], [4.56, 12.08, 33.64], [1.75, 9.04, 33.64], [3.16, 7.52, 32.04], [0.35, 10.56, 32.04], [1.75, 12.08, 30.69], [4.56, 9.04, 30.69], [3.33, 10.64, 29.45], [0.38, 7.64, 29.22], [4.72, 12.16, 27.78], [2.22, 9.12, 27.73], [3.24, 7.31, 26.06], [0.61, 10.48, 26.22], [5.11, 8.48, 26.89], [1.74, 5.99, 47.16], [3.34, 4.33, 47.17], [0.16, 1.59, 47.17], [4.56, 6.0, 45.46], [1.75, 2.96, 45.51], [3.15, 1.45, 43.86], [0.36, 4.47, 43.86], [1.75, 6.0, 42.52], [4.56, 2.96, 42.52], [3.16, 4.48, 41.17], [0.35, 1.44, 41.17], [4.56, 6.0, 39.56], [1.75, 2.96, 39.56], [3.16, 1.44, 37.95], [0.35, 4.48, 37.95], [1.75, 6.0, 36.6], [4.56, 2.96, 36.6], [3.16, 4.48, 35.25], [0.35, 1.44, 35.25], [4.56, 6.0, 33.64], [1.75, 2.96, 33.64], [3.16, 1.44, 32.04], [0.35, 4.48, 32.04], [1.75, 6.0, 30.69], [4.56, 2.96, 30.69], [3.03, 4.38, 29.42], [0.3, 1.39, 29.29], [4.56, 5.7, 27.88], [1.64, 2.93, 27.65], [3.27, 1.64, 26.03], [0.6, 4.8, 26.24], [4.56, 3.53, 25.0]], "relaxed_positions_A": [[2.09, 5.29, 6.59], [4.9, 3.83, 6.59], [0.72, 8.23, 7.29], [3.53, 0.88, 7.29], [0.45, 5.01, 7.26], [3.26, 4.1, 7.26], [2.48, 8.51, 7.41], [5.29, 0.6, 7.41], [5.39, 6.77, 7.46], [2.58, 2.34, 7.47], [0.81, 2.08, 8.93], [3.62, 7.04, 8.93], [0.5, 4.29, 9.02], [3.31, 4.82, 9.02], [4.61, 2.23, 10.3], [1.8, 6.89, 10.3], [2.04, 0.62, 10.31], [4.85, 8.5, 10.31], [4.15, 3.98, 10.4], [1.34, 5.13, 10.4], [3.77, 0.75, 10.93], [0.96, 8.36, 10.93], [2.46, 3.98, 11.35], [5.26, 5.14, 11.35], [3.73, 0.58, 12.81], [0.93, 8.54, 12.81], [2.35, 3.78, 13.22], [5.16, 5.34, 13.22], [2.08, 0.57, 13.71], [4.89, 8.54, 13.71], [4.07, 3.96, 13.8], [1.26, 5.16, 13.8], [1.49, 2.28, 13.8], [4.3, 6.84, 13.8], [2.53, 6.43, 15.24], [5.34, 2.69, 15.24], [2.53, 8.78, 15.24], [5.34, 0.34, 15.24], [0.76, 6.84, 16.68], [3.57, 2.28, 16.68], [3.8, 5.16, 16.69], [0.99, 3.96, 16.69], [0.17, 8.54, 16.77], [2.98, 0.57, 16.77], [5.53, 5.34, 17.27], [2.72, 3.78, 17.27], [4.14, 8.54, 17.68], [1.33, 0.58, 17.68], [5.42, 5.23, 19.13], [2.51, 4.09, 19.1], [4.0, 8.34, 19.55], [1.32, 0.84, 19.55], [3.73, 5.19, 19.94], [0.9, 4.07, 20.11], [0.11, 8.5, 20.13], [2.98, 0.48, 20.25], [3.11, 6.87, 20.17], [0.47, 2.33, 20.15], [4.56, 1.65, 21.73], [1.33, 7.33, 21.64], [4.26, 4.16, 21.33], [1.37, 4.95, 21.71], [2.64, 2.2, 22.8], [5.02, 6.81, 22.93], [0.45, 0.49, 23.35], [2.42, 8.67, 23.21], [1.93, 3.81, 23.09], [4.78, 5.02, 22.83], [2.16, 0.83, 23.95], [4.13, 8.21, 23.74], [0.09, 3.51, 23.6], [3.36, 4.55, 24.1], [2.09, 14.41, 6.59], [4.9, 12.94, 6.59], [0.72, 17.35, 7.29], [3.53, 10.0, 7.29], [0.45, 14.13, 7.26], [3.26, 13.22, 7.26], [2.48, 17.63, 7.41], [5.29, 9.72, 7.41], [5.39, 15.89, 7.46], [2.58, 11.46, 7.47], [0.81, 11.19, 8.93], [3.62, 16.16, 8.93], [0.5, 13.41, 9.02], [3.31, 13.94, 9.02], [4.61, 11.34, 10.3], [1.8, 16.01, 10.3], [2.04, 9.74, 10.31], [4.85, 17.61, 10.31], [4.15, 13.1, 10.4], [1.34, 14.25, 10.4], [3.77, 9.87, 10.93], [0.96, 17.48, 10.93], [2.46, 13.1, 11.35], [5.26, 14.26, 11.35], [3.73, 9.7, 12.81], [0.93, 17.66, 12.81], [2.35, 12.89, 13.22], [5.16, 14.46, 13.22], [2.08, 9.69, 13.71], [4.89, 17.66, 13.71], [4.07, 13.08, 13.8], [1.26, 14.28, 13.8], [1.49, 11.39, 13.8], [4.3, 15.96, 13.8], [2.53, 15.55, 15.24], [5.34, 11.8, 15.24], [2.53, 17.89, 15.24], [5.34, 9.46, 15.24], [0.76, 15.96, 16.68], [3.57, 11.39, 16.68], [3.8, 14.28, 16.69], [0.99, 13.08, 16.69], [0.17, 17.66, 16.77], [2.98, 9.69, 16.77], [5.53, 14.46, 17.27], [2.72, 12.89, 17.27], [4.14, 17.66, 17.68], [1.33, 9.7, 17.68], [5.43, 14.21, 19.11], [2.52, 13.08, 19.13], [4.13, 17.44, 19.55], [1.19, 9.89, 19.55], [3.74, 14.22, 19.91], [0.9, 13.05, 20.11], [0.18, 17.78, 20.21], [2.9, 9.69, 20.16], [3.24, 15.93, 20.08], [0.33, 11.34, 20.2], [4.06, 10.96, 21.66], [1.82, 16.74, 21.68], [4.25, 13.23, 21.37], [1.3, 13.96, 21.68], [2.22, 11.51, 23.11], [5.48, 16.1, 22.53], [5.23, 9.61, 23.18], [3.27, 17.73, 23.3], [1.97, 13.31, 23.36], [5.09, 14.36, 22.53], [1.31, 10.07, 23.79], [4.99, 17.3, 23.82], [0.23, 13.61, 24.13], [3.4, 14.48, 23.66], [1.75, 18.14, 47.18], [3.35, 16.48, 47.18], [0.17, 13.74, 47.18], [4.57, 18.15, 45.47], [1.76, 15.11, 45.53], [3.16, 13.6, 43.87], [0.37, 16.62, 43.87], [1.76, 18.15, 42.53], [4.57, 15.11, 42.53], [3.17, 16.63, 41.18], [0.36, 13.59, 41.18], [4.57, 18.15, 39.57], [1.76, 15.11, 39.57], [3.17, 13.59, 37.97], [0.36, 16.63, 37.97], [1.76, 18.15, 36.61], [4.57, 15.11, 36.61], [3.17, 16.63, 35.26], [0.36, 13.59, 35.26], [4.57, 18.15, 33.66], [1.76, 15.11, 33.66], [3.17, 13.59, 32.05], [0.36, 16.63, 32.05], [1.76, 18.15, 30.7], [4.57, 15.11, 30.7], [3.12, 16.63, 29.31], [0.47, 13.7, 29.36], [4.49, 18.1, 27.62], [1.87, 15.09, 27.54], [2.84, 13.0, 26.32], [5.56, 16.31, 26.03], [4.46, 14.25, 25.1], [1.75, 12.06, 47.18], [3.35, 10.4, 47.18], [0.17, 7.66, 47.18], [4.57, 12.07, 45.47], [1.76, 9.03, 45.53], [3.16, 7.53, 43.87], [0.37, 10.54, 43.87], [1.76, 12.07, 42.53], [4.57, 9.03, 42.53], [3.17, 10.55, 41.18], [0.36, 7.51, 41.18], [4.57, 12.07, 39.57], [1.76, 9.03, 39.57], [3.17, 7.51, 37.97], [0.36, 10.55, 37.97], [1.76, 12.07, 36.61], [4.57, 9.03, 36.61], [3.17, 10.55, 35.26], [0.36, 7.51, 35.26], [4.57, 12.07, 33.66], [1.76, 9.03, 33.66], [3.17, 7.51, 32.05], [0.36, 10.55, 32.05], [1.76, 12.07, 30.7], [4.57, 9.03, 30.7], [3.33, 10.63, 29.45], [0.39, 7.63, 29.23], [4.73, 12.16, 27.81], [2.2, 9.12, 27.72], [3.23, 7.29, 26.05], [0.58, 10.46, 26.2], [5.08, 8.48, 26.9], [1.75, 5.99, 47.18], [3.35, 4.32, 47.18], [0.17, 1.59, 47.18], [4.57, 5.99, 45.47], [1.76, 2.95, 45.53], [3.16, 1.45, 43.87], [0.37, 4.46, 43.87], [1.76, 6.0, 42.53], [4.57, 2.96, 42.53], [3.17, 4.48, 41.18], [0.36, 1.44, 41.18], [4.57, 6.0, 39.57], [1.76, 2.96, 39.57], [3.17, 1.44, 37.97], [0.36, 4.48, 37.97], [1.76, 6.0, 36.61], [4.57, 2.96, 36.61], [3.17, 4.48, 35.26], [0.36, 1.44, 35.26], [4.57, 6.0, 33.66], [1.76, 2.96, 33.66], [3.17, 1.44, 32.05], [0.36, 4.48, 32.05], [1.76, 6.0, 30.7], [4.57, 2.96, 30.7], [3.03, 4.37, 29.42], [0.31, 1.38, 29.29], [4.58, 5.69, 27.88], [1.65, 2.92, 27.65], [3.26, 1.61, 26.03], [0.61, 4.8, 26.23], [4.56, 3.51, 25.01]], "largest_force_eV_per_A": 0.055}, "notes_on_the_results": {"warnings": ["The slab of CaGa₄O₇ carries a field, by which its levels are put 0.20 eV lower at the interface than in its middle. The values are less sure for that.", "AlInAs₂'s bare levels, and so the dipole, are those of its partly filled plane, and may be far from a real surface's. So may the line-up, where the crystals hardly bond.", "The joined cell has rearranged, moving an atom of Al in AlInAs₂ by 2.2 Å, and another search could end elsewhere.", "Alone, the slab of AlInAs₂ has rearranged, moving an atom of Al by 1.3 Å. Its bare levels are that slab's, and the work is measured against it.", "Another arrangement ties with the reported one, so its values could have come first.", "A pair of endings that didn't go on to DFT is about as low in the potential, and the standard errors don't allow for it.", "The comparison with measurements was made on an earlier build than this pair's runs, and wasn't repeated on theirs."]}, "run_times": ["structure search with the learned potential PET-MAD and D3 (240 atoms): 727 s on 16 vCPUs (AMD EPYC).", "r²SCAN+rVV10 potentials and edges of a bulk crystal in our DFT code, 2 runs (4 to 24 atoms): 4 to 10 s each on 16 vCPUs (AMD EPYC).", "HSE06 band edges of a bulk crystal in our DFT code (24 atoms): 11 s on 60 vCPUs (AMD EPYC).", "HSE06 band edges of a bulk crystal in our DFT code (4 atoms): 7 s on 16 vCPUs (AMD EPYC).", "r²SCAN+rVV10 relaxation of a slab in our DFT code, 7 runs (96 to 240 atoms): 226 to 2,922 s each on 16 vCPUs (Intel Xeon).", "r²SCAN+rVV10 single point of a slab in our DFT code, 7 runs (96 to 240 atoms): 105 to 846 s each on 16 vCPUs (Intel Xeon).", "structure search with the learned potential PET-MAD and D3 (240 atoms): 856 s on 16 vCPUs (Intel Xeon).", "r²SCAN+rVV10 single point of a slab in our DFT code, 3 runs (240 atoms): 157 to 988 s each on 32 vCPUs (AMD EPYC, Intel Xeon).", "r²SCAN+rVV10 single point of a slab in our DFT code, 2 runs (144 atoms): 92 to 128 s each on 16 vCPUs (Intel Xeon).", "r²SCAN+rVV10 single point of a slab in our DFT code, 2 runs (96 atoms): 115 to 140 s each on 8 vCPUs (AMD EPYC).", "potentials and band edges of a bulk crystal in our DFT code, in r²SCAN+rVV10, 2 runs (4 to 24 atoms): 7 to 16 s each on 16 vCPUs (AMD EPYC, Intel Xeon).", "r²SCAN+rVV10 relaxation of a slab in our DFT code, 3 runs (144 to 240 atoms): 140 to 935 s each on 32 vCPUs (AMD EPYC, Intel Xeon).", "r²SCAN+rVV10 relaxation of a slab in our DFT code (96 atoms): 163 s on 16 vCPUs (AMD EPYC).", "energies of bare slabs, with their faces cut and relaxed, in the learned potential PET-MAD with D3, 2 runs (96 to 144 atoms): 27 to 70 s each on 4 vCPUs (AMD EPYC, Intel Xeon).", "HSE06 band edges of CaGa₄O₇, at listed points and over the zone, in our DFT code (24 atoms): 21 s on 16 vCPUs (AMD EPYC).", "HSE06 band edges of AlInAs₂, at listed points and over the zone, in our DFT code (4 atoms): 10 s on 16 vCPUs (AMD EPYC)."]}